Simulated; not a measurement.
{"subject": "Segregation of N to the Σ5 (310)[001] symmetric tilt boundary of Cu (fcc)", "series": ["Guests at the Σ5 (310)[001] symmetric tilt boundary of Cu (fcc), in which the guest changes", "N at the grain boundaries of Cu (fcc), in which the boundary changes", "N at the Σ5 (310)[001] symmetric tilt boundary of fcc metals, in which the host changes"], "method": "Plane-wave PAW r²SCAN, at a cutoff of 510 eV, with no spin–orbit coupling, zero-point energy or entropy. The periodic cell has 160 sites and one guest for every 0.81 nm² of the boundary, 9.1 Å from its images. Its size is fixed, and its second boundary, whose atoms are held, is 11.6 Å away. The learned potential PET-MAD proposed forms at the boundary from 54 starts. r²SCAN relaxed 8 of those forms, mostly the likeliest to be lowest. The perfect crystal, in a cell of 108 sites, was searched likewise. The starts had the guest both on sites and in holes, and an atom that it replaces goes to the perfect crystal. A guest beside a vacancy wasn't tried, and a large one may lie lower there. Relaxations ran to 0.015 eV/Å, looser than the program's default, on 4 k-points with a Gaussian smearing of 0.25 eV. Each energy is a single point on 32 k-points, at a smearing of 0.15 eV, with a search for lower electronic states, extrapolated to no smearing. In those the program solves a few k-points and interpolates to the rest, which isn't its default, and the search's trials take a coarser mesh. The other cells' meshes are about as dense. The other methods are such single points on r²SCAN's lowest structures, scaled to their own volume of Cu: PBEsol (480 eV, lengths × 0.9964) and RPBE (480 eV, lengths × 1.0269). Neighbours are an element's atoms up to 1.25 times as far as its nearest. A segregation energy is a form's energy less that of the guest's lowest form in the perfect crystal, so a negative one means that the boundary binds it. Whether the guest would dissolve or precipitate isn't tested.", "known_errors": "In our tests on 14 cases in metals, twice the area moved the lowest segregation energy by 0.04 eV on average (6% of the mean size, and at most 0.20 eV), and the change in the work of separation by 0.05 eV on average (5% of the mean size, and at most 0.39 eV). Harder searches on other potentials found a form over 0.05 eV lower, in the bulk or at the boundary, in none of 40 random cases, and on the faces in 1 of 40.", "lab_check": "This sort missed its lab check, of segregation energies in metals. Differences between guests' enthalpies in one metal were off by 0.43 eV, or 139% of their measured size. The median of three of our higher-energy boundaries stood for a polycrystal. Ours is the lowest site's energy at 0 K, while a measurement is made hot, and averages over many sites.", "clean_boundary": {"method": "r²SCAN", "crystal": "fcc", "sigma": 5, "disorientation_deg": 36.87, "energy_J_m2": 0.972, "excess_volume_A": 0.33, "work_of_separation_J_m2": 2.82, "roomiest_hole_radius_A": 2.03, "roomiest_hole_radius_in_the_bulk_A": 1.79, "repeat_in_coincidence_cells": 1, "found_by": "A search of 1,189 trials on interatomic potentials, ranked by the learned PET-MAD, varied the grains' slide, the boundary's number of atoms and its repeat, at the crystal's composition. r²SCAN relaxed the lowest candidates, and this is the lowest of those that ended soundly, or the simplest that ties with it."}, "in_the_perfect_crystal": [{"form": "interstitial", "r²SCAN": {"nearest_site_of_the_clean_cell_A": 1.79, "guest_to_neighbours_A": {"Cu": [1.91, 1.91, 1.91, 1.91, 1.91, 1.91]}, "guest_Voronoi_volume_A3": 7.0, "largest_move_of_the_host_A": 0.13, "guest_Bader_charge_e": -1.26}}, {"form": "off its site, with one Cu site left empty 1.6 Å away", "r²SCAN": {"site_without_the_guest": {"neighbours": "12 Cu at a mean 2.53 Å", "Voronoi_volume_A3": 11.4}, "guest_off_that_site_A": 1.63, "guest_to_neighbours_A": {"Cu": [1.88, 1.89, 1.89, 1.89, 1.98]}, "guest_Voronoi_volume_A3": 9.6, "largest_move_of_the_host_A": 0.1, "guest_Bader_charge_e": -1.16, "above_the_lowest_eV": 0.8}}], "at_the_boundary": [{"form": "interstitial, on the plane", "such_places_per_nm2": 4.95, "r²SCAN": {"nearest_site_of_the_clean_cell_A": 1.79, "guest_to_neighbours_A": {"Cu": [1.94, 1.97, 1.97, 1.98, 1.99, 2.12, 2.4]}, "guest_Voronoi_volume_A3": 7.7, "largest_move_of_the_host_A": 0.2, "guest_Bader_charge_e": -1.26, "segregation_energy_eV": -0.92}}, {"form": "interstitial, on the plane", "such_places_per_nm2": 4.95, "r²SCAN": {"nearest_site_of_the_clean_cell_A": 1.9, "guest_to_neighbours_A": {"Cu": [2.02, 2.11, 2.11, 2.11, 2.11, 2.11, 2.12]}, "guest_Voronoi_volume_A3": 8.4, "largest_move_of_the_host_A": 0.19, "guest_Bader_charge_e": -1.19, "segregation_energy_eV": -0.56}}, {"form": "interstitial, 1.5 Å from the plane", "such_places_per_nm2": 9.89, "r²SCAN": {"nearest_site_of_the_clean_cell_A": 1.56, "guest_to_neighbours_A": {"Cu": [1.93, 1.97, 1.97, 1.97, 1.98]}, "guest_Voronoi_volume_A3": 8.3, "largest_move_of_the_host_A": 0.37, "guest_Bader_charge_e": -1.18, "segregation_energy_eV": -0.48}}, {"form": "interstitial, 0.8 Å from the plane", "such_places_per_nm2": 9.89, "r²SCAN": {"nearest_site_of_the_clean_cell_A": 1.69, "guest_to_neighbours_A": {"Cu": [1.92, 1.92, 1.92, 1.97, 1.99]}, "guest_Voronoi_volume_A3": 8.8, "largest_move_of_the_host_A": 0.3, "guest_Bader_charge_e": -1.16, "segregation_energy_eV": -0.44}}, {"form": "interstitial, on the plane", "such_places_per_nm2": 4.95, "r²SCAN": {"nearest_site_of_the_clean_cell_A": 1.44, "guest_to_neighbours_A": {"Cu": [1.89, 1.89, 1.89, 1.92, 1.92]}, "guest_Voronoi_volume_A3": 8.5, "largest_move_of_the_host_A": 0.45, "guest_Bader_charge_e": -1.17, "segregation_energy_eV": -0.38}}, {"form": "in place of Cu, 1.0 Å from the plane", "such_places_per_nm2": 9.89, "r²SCAN": {"site_without_the_guest": {"neighbours": "10 Cu at a mean 2.49 Å", "Voronoi_volume_A3": 11.9}, "guest_off_that_site_A": 1.04, "guest_to_neighbours_A": {"Cu": [1.94, 1.94, 1.95, 2.03, 2.08]}, "guest_Voronoi_volume_A3": 9.7, "largest_move_of_the_host_A": 0.52, "guest_Bader_charge_e": -1.14, "segregation_energy_eV": -0.14}}], "lowest_form": {"segregation_energy_eV": {"r²SCAN": -0.92, "PBEsol": -0.88, "RPBE": -0.7}, "agreement": "The methods agree on the sign. In r²SCAN, PBEsol and RPBE the boundary binds the guest. They span 0.22 eV, or 24% of the largest."}, "cohesion": {"method": "The cell is parted at the weakest cut that was found for the clean boundary (others may be as weak) by 13 Å of vacuum, with a dipole correction, and relaxed. The change in the work of separation is the guest's energy on the faces less that in its lowest form at the boundary (Rice and Wang's measure), so a positive one strengthens it and a negative one embrittles it. This is ideal brittle parting, with no plasticity, and it matters only as far as the guest gathers there. r²SCAN relaxed 3 of the potential's forms on the faces.", "lab_check": "This sort passed its lab check, of the sign of a guest's effect on cohesion in metals. Most of those measurements are loose, and the size of the change is unchecked.", "with_the_guest_in_its_lowest_form_on_or_just_under_either_face": {"form": "added, in the outermost plane of a face", "r²SCAN": {"guest_to_neighbours_A": {"Cu": [1.88, 1.89, 1.9, 1.9, 2.29]}, "largest_move_of_the_host_A": 0.13, "guest_Bader_charge_e": -1.16, "change_in_work_function_eV": 0.12, "segregation_energy_eV": -1.43}, "change_in_work_of_separation_eV_per_guest": {"r²SCAN": -0.51, "PBEsol": -0.58, "RPBE": -0.54}, "at_this_coverage": {"r²SCAN": {"J_m2": -0.1, "percent_of_the_clean_work": -3.6}}, "agreement": "The methods agree on the sign. In r²SCAN, PBEsol and RPBE it lowers the work of separation of the boundary. They span 0.07 eV, or 12% of the largest."}, "with_the_guest_left_where_that_cut_finds_it": "the same form"}, "structure": {"about": "The lowest form at the boundary, relaxed in r²SCAN, in Å, from the guest outwards. The boundary is normal to z.", "cell": [[7.151, 5.654, 0.0], [-7.151, 5.654, 0.0], [0.0, 0.0, 23.268]], "atoms": "N 0.00 0.00 0.00; Cu 0.00 1.60 -1.10; Cu 1.95 -0.12 0.21; Cu -1.95 -0.12 0.23; Cu 0.00 -1.98 0.12; Cu 0.00 1.52 1.28; Cu 0.00 -0.71 -2.00; Cu 0.00 -0.75 2.28; Cu 1.80 0.97 -2.65; Cu -1.80 0.98 -2.65; Cu -1.80 -2.46 -1.46; Cu 1.80 -2.46 -1.46; Cu 1.80 -2.45 1.71; Cu -1.80 -2.45 1.71; Cu -1.80 0.94 2.85; Cu 1.80 0.94 2.86; Cu 0.00 3.80 0.12; Cu -3.55 1.51 -1.04; Cu 3.56 1.51 -1.04; Cu 1.79 3.27 -1.48; Cu -1.79 3.28 -1.48; Cu 1.77 3.23 1.70; Cu -1.78 3.23 1.70; Cu 3.59 1.50 1.28; Cu -3.60 -1.95 0.12; Cu -3.60 1.50 1.28; Cu 3.60 -1.95 0.12; Cu -3.55 -0.72 -1.99; Cu 3.55 -0.72 -1.99; Cu 0.00 2.71 -3.22; Cu 3.58 -0.74 2.23; Cu -3.59 -0.74 2.23; Cu 0.00 -4.17 -1.03; Cu 0.00 0.40 -4.29; Cu -1.78 -1.29 -3.72; Cu 1.78 -1.30 -3.72; Cu 0.00 2.66 3.42; Cu 0.00 -2.97 -3.17; Cu 0.00 -4.17 1.27; Cu 0.00 -2.99 3.42; Cu 0.00 0.38 4.53; Cu 1.79 -1.31 3.97; Cu -1.80 -1.31 3.97; Cu 5.32 -0.07 0.12; Cu -5.32 -0.07 0.10; Cu 0.00 4.93 -2.01; Cu 0.00 4.92 2.24; Cu 3.58 2.69 -3.19; Cu -3.58 2.69 -3.19; Cu 3.57 0.40 -4.29; Cu -3.57 0.40 -4.29; Cu 1.79 2.11 -4.89; Cu -1.79 2.11 -4.89; Cu 3.57 2.67 3.43; Cu -3.57 2.67 3.43; Cu 0.00 -1.86 -5.43; Cu 3.58 0.38 4.53; Cu -3.58 0.38 4.53; Cu 1.79 2.08 5.11; Cu -1.79 2.09 5.11; Cu 0.00 -1.87 5.67; Cu -5.35 0.93 -2.60; Cu 5.36 0.93 -2.60; Cu 5.37 0.92 2.85; Cu -5.37 0.92 2.85; Cu -1.79 -0.17 -5.99; Cu 1.78 -0.17 -5.99; Cu 1.78 -3.56 -4.86; Cu -1.79 -3.56 -4.86; Cu 1.79 -0.18 6.22; Cu -1.79 -0.18 6.22; Cu 1.79 -3.57 5.10; Cu -1.79 -3.57 5.10; Cu 0.00 3.81 -5.45; Cu -5.35 -1.29 -3.74; Cu 5.35 -1.29 -3.74; Cu 0.00 1.53 -6.55; Cu -3.57 -1.86 -5.44; Cu 3.57 -1.86 -5.44; Cu 0.00 -5.25 -4.28; Cu 5.36 -1.31 3.97; Cu -5.37 -1.31 3.97; Cu 0.00 3.78 5.67; Cu 0.00 -5.27 4.53; Cu 0.00 1.52 6.78; Cu 3.58 -1.87 5.67; Cu -3.58 -1.87 5.67; Cu 3.58 1.53 -6.55; Cu -3.58 1.53 -6.56; Cu 0.00 -0.73 -7.69; Cu 1.78 -2.43 -7.13; Cu -1.79 -2.43 -7.13; Cu 0.00 -4.13 -6.55; Cu 3.57 1.52 6.79; Cu -3.58 1.52 6.79; Cu 0.00 -4.13 6.79; Cu 1.79 -2.43 7.37; Cu 0.00 -0.74 7.93; Cu -1.79 -2.43 7.37; Cu 1.79 3.23 -7.14; Cu 5.36 -0.17 -5.99; Cu -1.79 3.23 -7.14; Cu -5.36 -0.17 -5.99; Cu 5.36 -0.18 6.23; Cu -5.36 -0.18 6.23; Cu 1.79 3.22 7.37; Cu -1.79 3.22 7.37; Cu 1.79 0.94 -8.23; Cu -1.79 0.94 -8.23; Cu -3.57 -0.74 -7.70; Cu 3.57 -0.73 -7.70; Cu 1.79 0.93 8.47; Cu -1.79 0.93 8.47; Cu 3.57 -0.74 7.93; Cu -3.58 -0.74 7.93; Cu 0.00 4.92 -7.70; Cu 0.00 2.68 -8.82; Cu 0.00 -2.97 -8.81; Cu 0.00 4.91 7.93; Cu 0.00 2.68 9.05; Cu 0.00 -2.98 9.05; Cu 1.78 -1.31 -9.42; Cu -1.79 -1.31 -9.42; Cu 5.36 0.94 -8.23; Cu -5.37 0.94 -8.23; Cu 3.58 2.68 -8.82; Cu -3.58 2.68 -8.82; Cu 1.78 -1.32 9.65; Cu -1.79 -1.32 9.66; Cu 0.00 0.39 -9.95; Cu 5.36 0.94 8.47; Cu -5.37 0.94 8.47; Cu 3.57 2.68 9.05; Cu -3.58 2.68 9.05; Cu 0.00 0.39 10.19; Cu 3.57 0.39 -9.95; Cu -3.58 0.39 -9.95; Cu 1.78 2.11 -10.37; Cu -1.79 2.11 -10.37; Cu 3.57 0.39 10.19; Cu -3.58 0.39 10.19; Cu 5.36 -1.31 -9.43; Cu -5.36 -1.31 -9.42; Cu 1.78 2.11 10.60; Cu -1.79 2.11 10.60; Cu 1.78 -3.54 -10.37; Cu -1.79 -3.54 -10.37; Cu 5.36 -1.31 9.65; Cu -5.37 -1.31 9.66; Cu 0.00 -5.27 -9.95; Cu 1.78 -3.54 10.60; Cu -1.79 -3.54 10.60; Cu 0.00 -5.27 10.19; Cu 1.78 -0.12 -11.52; Cu -1.79 -0.12 -11.52; Cu 0.00 -1.96 -11.52; Cu 0.00 3.70 -11.52; Cu 3.57 -1.96 -11.52; Cu -3.58 -1.96 -11.52; Cu 5.36 -0.12 -11.52; Cu -5.37 -0.12 -11.52"}, "run_times": ["relaxations with the learned potential PET-MAD, which propose the guest's sites, 3 runs (108 to 160 atoms): 190 to 420 s each on 16 vCPUs (AMD EPYC).", "r²SCAN relaxation, 4 runs (108 to 160 atoms): 95 to 174 s each on 8 vCPUs (AMD EPYC).", "r²SCAN single point, with a search for lower electronic states, in the DFT code, 7 runs (108 to 161 atoms): 36 to 95 s each on one H200.", "r²SCAN single point, with a search for lower electronic states, in the DFT code, 2 runs (108 to 109 atoms): 411 to 414 s each on 16 vCPUs (AMD EPYC).", "PBEsol stresses of the perfect crystal, for its lattice, in the DFT code (1 atoms): 4 s on 16 vCPUs (AMD EPYC).", "PBEsol single point, with a search for lower electronic states, in the DFT code, 4 runs (108 to 161 atoms): 22 to 31 s each on one H200.", "RPBE stresses of the perfect crystal, for its lattice, in the DFT code (1 atoms): 5 s on 16 vCPUs (AMD EPYC).", "RPBE single point, with a search for lower electronic states, in the DFT code, 3 runs (109 to 161 atoms): 30 to 44 s each on one H200.", "RPBE single point, with a search for lower electronic states, in the DFT code, 3 runs (108 to 161 atoms): 30 to 41 s each on one H100.", "r²SCAN relaxation, 6 runs (160 to 161 atoms): 11 to 16 s each on one H200.", "r²SCAN relaxation, 8 runs (160 to 161 atoms): 10 to 24 s each on one H100.", "r²SCAN relaxation (161 atoms): 212 s on 16 vCPUs (AMD EPYC).", "r²SCAN single point, with a search for lower electronic states, in the DFT code, 3 runs (160 to 161 atoms): 57 to 66 s each on one H100.", "PBEsol single point, with a search for lower electronic states, in the DFT code, 2 runs (160 to 161 atoms): 50 to 51 s each on one H100."]}